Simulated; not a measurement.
{"series": "Core-level shifts of the host's atoms around an interstitial guest next to an interstitial O in bixbyite In₂O₃", "what_changes": "the guest and the charge, and with them at times the shape or the kind of site", "about": "These values are gathered from the members' own records, and the series may have further members that aren't given here. A pair of members is compared in the methods that have both. The methods disagree on it if two put it in opposite orders, each by more than any stated margin, and it's otherwise too close to tell if one is within that margin. Signs are counted likewise. A percentage is null where the mean size is within the margin. Agreement between methods doesn't show that they're right.", "quantities": [{"quantity": "the O 1s shift of any O that is bonded to H, or else of the defect's own O, or else of the one whose bonds it changes most, or if our count of bonds finds none, of the one within 5.5 Å that has the largest initial-state shift, against its own site in the perfect crystal (or, if it's on none, the mean of the sites), in eV", "methods_and_checks": ["Each is a ΔSCF shift in VASP, with a whole core hole, on r²SCAN's structure in a cell of 160 sites, and is positive for a higher binding energy. A small v is a vacancy. This method missed its lab check: r²SCAN's shifts of hosts' atoms were a mean 56% off those measured for the same bonds at surfaces, at interfaces and in films, mostly too large at charged defects and too small at neutral ones, and its shifts of guests were 89% off. That of Si–H in silicon had the wrong sign, and no metal's line was checked."], "members": [{"member": "H_i–O_i(+1)", "note": "The O is on or near a site of its own, 1.0 Å from the nearest part of the defect, and has 1 H at 1.03 Å, 4 In at 2.23 to 2.41 Å and 1 O at 2.42 Å.", "r²SCAN": 1.79, "HSE06": 1.81, "PBEsol": 1.59}, {"member": "H_i–O_i(-1)", "note": "The O is part of the defect itself, on no site of O's own or sharing one, and has 1 H at 0.97 Å, 3 In at 2.19 to 2.20 Å and 3 O at 2.43 to 2.44 Å. Another O shifts the other way, by -1.07 eV in r²SCAN.", "r²SCAN": 0.61, "HSE06": 0.59, "PBEsol": 0.51}], "agreement": {"margin": 0.1, "all methods": {"on_each_member's_sign": {"agree": 2, "disagree": 0}, "on_each_pair's_order": {"agree": 1, "disagree": 0}}, "HSE06 against r²SCAN": {"on_each_member's_sign": {"agree": 2, "disagree": 0}, "on_each_pair's_order": {"agree": 1, "disagree": 0}, "mean_difference": 0.0, "mean_absolute_difference_as_percent_of_the_mean_size": 1.7, "mean_absolute_difference_in_changes_between_members_as_percent_of_their_mean_size": 3.4}, "PBEsol against r²SCAN": {"on_each_member's_sign": {"agree": 2, "disagree": 0}, "on_each_pair's_order": {"agree": 1, "disagree": 0}, "mean_difference": -0.15, "mean_absolute_difference_as_percent_of_the_mean_size": 12.5, "mean_absolute_difference_in_changes_between_members_as_percent_of_their_mean_size": 8.5}}}, {"quantity": "the In 3d shift of the defect's own In, or else of the one whose bonds it changes most, or if our count of bonds finds none, of the one within 5.5 Å that has the largest initial-state shift, against its own site in the perfect crystal (or, if it's on none, the mean of the sites), in eV", "methods_and_checks": ["Each is a ΔSCF shift in VASP, with a whole core hole, on r²SCAN's structure in a cell of 160 sites, and is positive for a higher binding energy. A small v is a vacancy. This method missed its lab check: r²SCAN's shifts of hosts' atoms were a mean 56% off those measured for the same bonds at surfaces, at interfaces and in films, mostly too large at charged defects and too small at neutral ones, and its shifts of guests were 89% off. That of Si–H in silicon had the wrong sign, and no metal's line was checked."], "members": [{"member": "H_i–O_i(+1)", "note": "The In is on or near a site of its own, 2.2 Å from the nearest part of the defect, and has 7 O at 2.12 to 2.35 Å.", "r²SCAN": 0.73, "HSE06": 0.74, "PBEsol": 0.67}, {"member": "H_i–O_i(-1)", "note": "The In is on or near a site of its own, 4.2 Å from the nearest part of the defect, and has 6 O at 2.03 to 2.22 Å. It was chosen for its initial-state shift.", "r²SCAN": -0.52, "HSE06": -0.52, "PBEsol": -0.48}], "agreement": {"margin": 0.1, "all methods": {"on_each_member's_sign": {"agree": 2, "disagree": 0}, "on_each_pair's_order": {"agree": 1, "disagree": 0}}, "HSE06 against r²SCAN": {"on_each_member's_sign": {"agree": 2, "disagree": 0}, "on_each_pair's_order": {"agree": 1, "disagree": 0}, "mean_difference": 0.005, "mean_absolute_difference_as_percent_of_the_mean_size": 0.8, "mean_absolute_difference_in_changes_between_members_as_percent_of_their_mean_size": 0.8}, "PBEsol against r²SCAN": {"on_each_member's_sign": {"agree": 2, "disagree": 0}, "on_each_pair's_order": {"agree": 1, "disagree": 0}, "mean_difference": -0.01, "mean_absolute_difference_as_percent_of_the_mean_size": 8.0, "mean_absolute_difference_in_changes_between_members_as_percent_of_their_mean_size": 8.0}}}]}